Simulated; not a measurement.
{"formula": "Sc2Pt9Ge", "space_group": "P4/mmm", "property": "plasma frequency and Fermi velocity", "method": {"name": "r²SCAN", "program": "The DFT code and BoltzTraP2 26.3.1", "known_error": "In our tests on 28 metals, its plasma frequencies missed the measured ones by 13% in the median and were mostly too high, most of all in the magnets Fe and FeSn, at 1.7 and 2.6 times the measured."}, "notes": ["BoltzTraP2 interpolated the bands from 126 irreducible k-points. The sums over the Fermi surface are at 300 K, without spin–orbit coupling. The plasma frequency is Drude's, unscreened. All electrons are taken to have one mean free path λ, which isn't calculated. Correlations that make electrons heavier are left out."], "structure": {"cell": {"a": 3.963, "c": 11.893}, "sites": [["Sc", "2g", 0, 0, 0.3332], ["Pt", "1c", 0.5, 0.5, 0], ["Pt", "2e", 0, 0.5, 0.5], ["Pt", "2h", 0.5, 0.5, 0.3309], ["Pt", "4i", 0, 0.5, 0.1639], ["Ge", "1a", 0, 0, 0]], "relaxed_in": "r²SCAN", "starting_structure": "a guess, made by putting other elements into a known structure and scaling its cell"}, "values": {"plasma_frequency_eV": 3.45, "rms_fermi_velocity_1e5_m_per_s": 3.57, "resistivity_times_mean_free_path_1e-16_ohm_m2": 15.8, "lowest_plasma_frequency_eV": 3.27, "highest_plasma_frequency_eV": 3.54, "resistivity_times_mean_free_path_along_best_axis_1e-16_ohm_m2": 14.5, "resistivity_times_mean_free_path_along_worst_axis_1e-16_ohm_m2": 19.1}, "ground_state": {"method": "r²SCAN", "program": "dft", "energy_above_hull_meV_per_atom": 58, "magnetic_order": "none"}, "notes_on_the_results": {"notes": ["The plasma frequency is 3.54 eV in the ab plane and 3.27 along c, with a root mean square of 3.45. On their own k-mesh, these sums have 0.56 states per eV and atom at the Fermi level.", "The resistivity times λ is 14.5 × 10⁻¹⁶ Ω m² in the ab plane and 19.1 along c, with a harmonic mean of 15.8."]}, "run_times": {"this_property": ["r²SCAN single point with band energies (12 atoms, 256 k-points, bands at 56 k-points): 39 s on 4 vCPUs (Intel Xeon).", "r²SCAN single point with band energies, 2 runs (12 atoms, 256 k-points): 12 s (bands at 126 k-points) and 14 s (bands at 320 k-points) on 16 vCPUs (AMD EPYC).", "BoltzTraP2, band interpolation and Boltzmann transport, 2 runs (12 atoms, 9 bands): 3 s (56 irreducible k-points) and 5 s (126 irreducible k-points) on 4 vCPUs (AMD EPYC).", "Together these used 10 vCPU-minutes."]}}